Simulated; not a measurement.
{"material": "F-43m SiC(111)B on P2₁/m V₂O₅(001)", "family": "junctions of semiconductors and insulators", "design": {"substrate": "V2O5", "film": "SiC", "fit": 1}, "method": "One abrupt interface between two stoichiometric slabs in vacuum, at 0 K, with the film strained to the substrate. Indices are on the axes of each space group's standard setting. Each crystal was relaxed beforehand in r²SCAN+rVV10 in VASP. The learned potential PET-MAD ranked its faces and endings, and with D3 chose the arrangement, and but for magnetic metals and some other magnets set the film's thinning and inner displacements and each slab's far face, which DFT holds as they are. r²SCAN+rVV10 in our DFT code (PAW, 480 eV, dipole correction) relaxed up to 6 Å on each side of the interface, and the same atoms of each slab alone, for up to three pairs of endings. The values are those of the pair whose joined cell has the lowest energy in that DFT, once their unlike far faces are allowed for. The joined cells have the same atoms, and what one far face costs more than another is taken from single points of the same method, on slabs as wide as one repeat of the ending, which have those far faces, as the potential relaxed them, under the same top. Band edges are those of the unstrained bulk crystals in HSE06, plus any spin–orbit shift, lined up by the atoms' potentials in each slab's middle, and followed to the interface along any field there.", "check_against_measurements": {"summary": "The valence offsets were compared with published measurements on 103 pairs, whatever face was measured, and the conduction offsets on 40, many of them derived from measured gaps. They were 0.91 and 0.93 eV off (root mean square). Half of the valence offsets were within 0.38 eV, but 19 missed by over 1 eV, and the worst by 3.9 eV. Sorted afterwards, those with a face that is said to be made neutral by a partly filled plane, or with a warning of a field, did no better than predicting no change, and those with a gap of over 6 eV were about 1.2 eV off. The work and the dipole are unchecked. About a fifth of the library was added after this comparison: most of its magnets, ordered alloys and semimetals, every crystal of over 24 atoms, and those with Pr, Nd or a noble gas.", "properties": {"valence offset": {"bar": "missed, with a mean error in a change of 0.92 eV, against a bar of 0.35 and 1.76 for predicting no change", "least_change_taken_as_resolved": "0.95 eV"}, "conduction offset": {"bar": "missed, with a mean error in a change of 0.70 eV, against a bar of 0.35 and 1.42 for predicting no change", "least_change_taken_as_resolved": "0.95 eV"}}}, "known_limit": "Our DFT code often warns that a k-mesh, which is shifted off Γ, lacks the crystal's symmetry. For 107 bulk crystals with that warning, the HSE06 gaps were within 0.1 eV of VASP's. Its effect on the slabs is untested.", "warnings": ["Nothing tests how far the two crystals would react in time, or whether this interface could be grown. Other faces, endings or oxygen contents can give very different values."], "caution": "Some of these results are doubtful; see the notes after them.", "substrate": {"formula": "V2O5", "space_group": "P2_1/m", "lattice_lengths_A": [6.248, 3.549, 6.996], "face": "(001)", "cells_in_the_ending": 1, "outer_planes_before_relaxing": "O, VO at 1.5 Å, O₂ at 2.2 Å, V at 2.8 Å", "on_the_relaxed_bare_face": "each element's outermost atom lies at a depth of 0.0 Å for O and 1.5 Å for V", "hse06_gap_eV": 2.83, "r2scan_rvv10_gap_without_spin_orbit_coupling_eV": 1.75, "spin_orbit_coupling_included": false, "bare_ionisation_energy_eV": 9.76, "bare_electron_affinity_eV": 6.94}, "film": {"formula": "SiC", "space_group": "F-43m", "lattice_lengths_A": [4.35, 4.35, 4.35], "face": "(111)B", "cells_in_the_ending": 4, "outer_planes_before_relaxing": "Si, C₄ at 1.9 Å, Si₄ at 2.5 Å", "on_the_relaxed_bare_face": "each element's outermost atom lies at a depth of 0.0 Å for Si and 0.9 Å for C", "note": "The lattice lengths are the unstrained crystal's, and the bare levels the strained film's.", "hse06_gap_eV": 2.22, "r2scan_rvv10_gap_without_spin_orbit_coupling_eV": 1.68, "spin_orbit_coupling_included": false, "bare_ionisation_energy_eV": 5.98, "bare_electron_affinity_eV": 3.76}, "fit": "8 cells of SiC(111)B on 3 of V₂O₅(001), with [10-1] along [100], in 66.5 Å² and 270 atoms; the film is strained by +1.6% and −0.1% in the plane and −0.1% along its normal", "values": {"valence_offset_eV": 1.52, "conduction_offset_eV": 0.91, "work_of_separation_J_per_m2": 1.3, "shortest_distance_across_A": 1.61, "interface_dipole_eV": -2.26, "alignment": "staggered (type II), with the lower conduction edge in V₂O₅ and the higher valence edge in SiC"}, "standard_errors": {"valence_offset_eV": 0.1, "conduction_offset_eV": 0.1, "interface_dipole_eV": 0.1}, "definitions": {"valence_offset_eV": "The film's valence edge less the substrate's.", "conduction_offset_eV": "The film's conduction edge less the substrate's.", "work_of_separation_J_per_m2": "The energy to part the interface into two relaxed slabs, with the film still strained.", "shortest_distance_across_A": "The shortest distance between an atom of the substrate and one of the film.", "interface_dipole_eV": "How far joining raises the film's levels against the substrate's, from where a common vacuum level puts them.", "standard_errors": "Rough allowances for tied endings, a field in a slab, charge in r²SCAN's bands or a semimetal's gap on the k-mesh. They aren't statistical, and leave out the method's own error."}, "search": ["the learned potential PET-MAD, with D3's dispersion, relaxed 32 placings of 2 pairs of endings, and has a work of separation of 1.55 J/m² for this one", "V₂O₅ ends, before relaxing and in one cell of its face, in O, VO at 1.5 Å, O₂ at 2.2 Å, V at 2.8 Å", "SiC(111)B is made neutral by a partly filled outer plane, and ends, before relaxing and in 4 cells of its face, in Si, C₄ at 1.9 Å, Si₄ at 2.5 Å"], "other_endings": ["in the same DFT with SiC ending in C₃, Si₄ at 0.6 Å, C₄ at 2.5 Å, which ranks 0.66 J/m² behind: valence offset +1.40 eV, conduction offset +0.79 eV, dipole −0.63 eV and work of separation 1.50 J/m², with a bare ionisation energy of 7.74 eV for SiC and C–O nearest across (its joined cell's furthest atom, of O, moved 2.41 Å; less sure, for a field in a slab, next to no gap in the joined cell, states deep in a bare slab's gap, a rearranged joined cell and the start of a reaction or of mixing)"], "bonding": "shortest distance across 1.61 Å (Si–O, the film's atom first); contacts within 1.17 times their covalent radii and 0.7 Å of both atoms' shortest: Si–O 4.5 per nm² at 1.61–1.66 Å", "structure": {"cell_A": [[0.0, 6.248, 0.0], [-10.647, 0.0, 0.0], [0.0, 0.0, 57.6]], "symbols": "O O V O O V O O V O O V O O O O V O O V O O V O O V O O O O V O O V O O V O O V O O O O V O O V O O V O O V O O O O V O O V O O V O O V O O O O V O O V O O V O O V O O O O V O O V O O V O O V O O O O V O O V O O V O O V O O O O V O O V O O V O O V O O Si Si Si C C C C Si Si Si Si C C C C Si Si Si Si C C C C Si Si Si Si C C C C Si Si Si Si C C C C Si Si Si Si C C C C Si Si Si Si C C C C Si Si Si Si C C C C Si Si Si Si C C C C Si Si Si Si C C C C Si Si Si Si C C C C Si Si Si Si C C C C Si Si Si Si C C C C Si Si Si Si C C C C Si Si Si Si C C C C Si Si Si Si C C C C Si Si Si Si C C C C Si Si Si Si C C C C Si", "substrate_atoms": 126, "positions_from_the_learned_potential_A": [[-4.43, 1.88, 6.86], [-4.44, 5.88, 8.24], [-4.43, 1.48, 8.36], [-6.21, 1.51, 8.97], [-4.44, 3.38, 9.1], [-4.44, 4.91, 9.66], [-6.21, 5.21, 10.12], [-4.44, 0.82, 10.6], [-6.21, 1.13, 11.05], [-6.21, 2.66, 11.58], [-4.44, 4.53, 11.75], [-6.21, 4.57, 12.35], [-6.21, 0.15, 12.48], [-4.44, 1.95, 13.85], [-6.21, 4.15, 13.86], [-4.44, 5.95, 15.23], [-4.44, 1.55, 15.37], [-6.21, 1.56, 15.97], [-4.44, 3.43, 16.13], [-4.44, 4.97, 16.66], [-6.21, 5.29, 17.13], [-4.44, 0.85, 17.57], [-6.21, 1.16, 18.05], [-6.21, 2.71, 18.58], [-4.44, 4.58, 18.73], [-6.21, 4.58, 19.33], [-6.21, 0.19, 19.47], [-4.44, 1.99, 20.85], [-6.21, 4.18, 20.86], [-4.45, 6.03, 22.18], [-4.44, 1.74, 22.38], [-6.19, 1.65, 23.02], [-4.44, 3.53, 23.1], [-4.45, 5.12, 23.55], [-6.13, 5.23, 24.28], [-4.44, 0.88, 24.63], [-6.21, 1.31, 25.04], [-6.17, 2.82, 25.66], [-4.46, 4.64, 26.35], [-6.26, 4.76, 26.37], [-6.25, 0.26, 26.51], [-6.84, 4.27, 27.96], [-0.88, 1.88, 6.86], [-0.89, 5.88, 8.24], [-0.89, 1.48, 8.36], [-2.66, 1.51, 8.97], [-0.89, 3.38, 9.1], [-0.89, 4.91, 9.66], [-2.66, 5.21, 10.12], [-0.89, 0.82, 10.6], [-2.67, 1.13, 11.05], [-2.66, 2.66, 11.58], [-0.89, 4.53, 11.75], [-2.66, 4.57, 12.35], [-2.66, 0.15, 12.48], [-0.89, 1.95, 13.85], [-2.66, 4.15, 13.86], [-0.89, 5.95, 15.23], [-0.89, 1.55, 15.37], [-2.66, 1.56, 15.97], [-0.89, 3.43, 16.13], [-0.89, 4.97, 16.66], [-2.66, 5.29, 17.13], [-0.89, 0.85, 17.57], [-2.66, 1.16, 18.05], [-2.66, 2.71, 18.58], [-0.89, 4.58, 18.73], [-2.66, 4.58, 19.33], [-2.66, 0.19, 19.47], [-0.89, 1.99, 20.85], [-2.66, 4.18, 20.86], [-0.96, 6.01, 22.3], [-0.9, 1.63, 22.36], [-2.68, 1.63, 22.99], [-0.89, 3.48, 23.11], [-0.89, 5.01, 23.67], [-2.73, 5.24, 24.26], [-0.9, 0.97, 24.63], [-2.67, 1.32, 24.99], [-2.72, 2.83, 25.55], [-0.83, 4.69, 25.65], [-2.7, 4.79, 26.26], [-2.63, 0.27, 26.47], [-2.16, 4.18, 27.81], [-7.98, 1.88, 6.86], [-7.99, 5.88, 8.24], [-7.98, 1.48, 8.36], [-9.76, 1.51, 8.97], [-7.99, 3.38, 9.1], [-7.99, 4.91, 9.66], [-9.76, 5.21, 10.12], [-7.99, 0.82, 10.6], [-9.76, 1.13, 11.05], [-9.76, 2.66, 11.58], [-7.99, 4.53, 11.75], [-9.76, 4.57, 12.35], [-9.76, 0.15, 12.48], [-7.99, 1.95, 13.85], [-9.76, 4.15, 13.86], [-7.99, 5.95, 15.23], [-7.99, 1.55, 15.37], [-9.76, 1.56, 15.97], [-7.99, 3.43, 16.13], [-7.99, 4.97, 16.66], [-9.76, 5.29, 17.13], [-7.99, 0.85, 17.57], [-9.76, 1.16, 18.05], [-9.76, 2.71, 18.58], [-7.99, 4.58, 18.73], [-9.76, 4.58, 19.33], [-9.76, 0.19, 19.47], [-7.99, 1.99, 20.85], [-9.76, 4.18, 20.86], [-7.89, 6.02, 22.3], [-7.97, 1.64, 22.36], [-9.76, 1.61, 22.97], [-7.97, 3.48, 23.11], [-7.95, 5.01, 23.67], [-9.75, 5.32, 24.12], [-7.97, 0.98, 24.64], [-9.76, 1.32, 24.96], [-9.76, 2.81, 25.55], [-8.02, 4.7, 25.64], [-9.76, 4.82, 26.2], [-9.77, 0.28, 26.46], [-9.44, 4.26, 27.82], [-3.0, 2.68, 50.74], [-5.59, 4.2, 50.74], [-3.0, 5.72, 50.74], [-4.74, 5.72, 50.46], [-2.14, 4.2, 50.46], [-4.74, 2.68, 50.46], [-2.1, 1.08, 50.5], [-2.1, 4.2, 48.58], [-4.77, 5.77, 48.58], [-2.11, 1.08, 48.49], [-4.78, 2.63, 48.58], [-3.9, 1.08, 47.95], [-1.23, 5.76, 47.95], [-3.89, 4.2, 47.93], [-1.23, 2.64, 47.95], [-1.24, 5.76, 46.05], [-3.9, 1.08, 46.05], [-1.24, 2.64, 46.05], [-3.9, 4.2, 46.05], [-3.02, 2.64, 45.43], [-5.68, 4.2, 45.43], [-3.02, 5.76, 45.43], [-5.68, 1.08, 45.43], [-5.68, 4.2, 43.54], [-3.01, 2.64, 43.54], [-5.68, 1.08, 43.54], [-3.01, 5.76, 43.54], [-2.13, 4.2, 42.92], [-4.79, 5.76, 42.92], [-2.13, 1.08, 42.92], [-4.79, 2.64, 42.92], [-4.79, 5.76, 41.03], [-2.13, 4.2, 41.03], [-4.79, 2.64, 41.03], [-2.13, 1.08, 41.03], [-1.25, 5.76, 40.41], [-3.91, 1.08, 40.41], [-1.25, 2.64, 40.41], [-3.91, 4.2, 40.41], [-3.9, 1.08, 38.52], [-1.24, 5.76, 38.52], [-3.9, 4.2, 38.52], [-1.24, 2.64, 38.52], [-5.68, 4.2, 37.9], [-3.02, 2.64, 37.9], [-5.68, 1.08, 37.9], [-3.02, 5.76, 37.9], [-3.01, 2.64, 36.01], [-0.35, 1.08, 36.01], [-3.01, 5.76, 36.01], [-0.35, 4.2, 36.01], [-4.79, 5.76, 35.39], [-2.13, 4.2, 35.39], [-4.79, 2.64, 35.39], [-2.13, 1.08, 35.39], [-2.13, 4.2, 33.52], [-4.81, 5.78, 33.48], [-2.16, 1.07, 33.51], [-4.81, 2.62, 33.48], [-3.91, 1.07, 32.81], [-1.26, 5.77, 32.96], [-3.92, 4.2, 32.95], [-1.26, 2.63, 32.96], [-1.24, 5.82, 31.09], [-3.88, 1.07, 30.74], [-1.24, 2.58, 31.09], [-3.96, 4.2, 31.08], [-2.97, 2.75, 30.39], [-0.37, 1.07, 30.55], [-2.97, 5.65, 30.38], [-0.53, 4.2, 30.46], [-2.13, 4.19, 29.41], [-8.33, 5.8, 50.74], [-0.27, 1.08, 50.74], [-8.32, 2.6, 50.74], [-10.06, 2.6, 50.46], [-7.46, 1.08, 50.46], [-10.07, 5.8, 50.46], [-7.42, 4.2, 50.5], [-7.43, 1.08, 48.58], [-10.1, 2.65, 48.58], [-7.43, 4.2, 48.49], [-10.1, 5.76, 48.58], [-9.22, 4.2, 47.95], [-6.55, 2.64, 47.95], [-9.22, 1.08, 47.93], [-6.55, 5.77, 47.95], [-6.56, 2.64, 46.05], [-9.22, 4.2, 46.05], [-6.56, 5.76, 46.05], [-9.22, 1.08, 46.05], [-8.34, 5.76, 45.43], [-0.36, 1.08, 45.43], [-8.34, 2.64, 45.43], [-0.36, 4.2, 45.43], [-0.35, 1.08, 43.54], [-8.34, 5.76, 43.54], [-0.35, 4.2, 43.54], [-8.34, 2.64, 43.54], [-7.46, 1.08, 42.92], [-10.12, 2.64, 42.92], [-7.46, 4.2, 42.92], [-10.12, 5.76, 42.92], [-10.11, 2.64, 41.03], [-7.45, 1.08, 41.03], [-10.11, 5.76, 41.03], [-7.45, 4.2, 41.03], [-6.57, 2.64, 40.41], [-9.23, 4.2, 40.41], [-6.57, 5.76, 40.41], [-9.23, 1.08, 40.41], [-9.22, 4.2, 38.52], [-6.56, 2.64, 38.52], [-9.22, 1.08, 38.52], [-6.56, 5.76, 38.52], [-0.36, 1.08, 37.9], [-8.34, 5.76, 37.9], [-0.36, 4.2, 37.9], [-8.34, 2.64, 37.9], [-8.34, 5.76, 36.01], [-5.68, 4.2, 36.01], [-8.34, 2.64, 36.01], [-5.68, 1.08, 36.01], [-10.12, 2.64, 35.39], [-7.46, 1.08, 35.39], [-10.12, 5.76, 35.39], [-7.46, 4.2, 35.39], [-7.47, 1.08, 33.46], [-10.11, 2.61, 33.49], [-7.47, 4.2, 33.48], [-10.12, 5.79, 33.49], [-9.28, 4.2, 32.91], [-6.6, 2.64, 32.87], [-9.22, 1.08, 32.79], [-6.6, 5.76, 32.88], [-6.59, 2.64, 30.91], [-9.38, 4.2, 31.04], [-6.58, 5.76, 30.91], [-9.22, 1.08, 30.65], [-8.37, 5.62, 30.25], [-5.7, 4.2, 30.59], [-8.37, 2.79, 30.23], [-5.7, 1.07, 30.5], [-8.19, 4.21, 28.91]], "relaxed_positions_A": [[-4.43, 1.88, 6.86], [-4.44, 5.88, 8.24], [-4.43, 1.48, 8.36], [-6.21, 1.51, 8.97], [-4.44, 3.38, 9.1], [-4.44, 4.91, 9.66], [-6.21, 5.21, 10.12], [-4.44, 0.82, 10.6], [-6.21, 1.13, 11.05], [-6.21, 2.66, 11.58], [-4.44, 4.53, 11.75], [-6.21, 4.57, 12.35], [-6.21, 0.15, 12.48], [-4.44, 1.95, 13.85], [-6.21, 4.15, 13.86], [-4.44, 5.95, 15.23], [-4.44, 1.55, 15.37], [-6.21, 1.56, 15.97], [-4.44, 3.43, 16.13], [-4.44, 4.97, 16.66], [-6.21, 5.29, 17.13], [-4.44, 0.85, 17.57], [-6.21, 1.16, 18.05], [-6.21, 2.71, 18.58], [-4.44, 4.58, 18.73], [-6.21, 4.58, 19.33], [-6.21, 0.19, 19.47], [-4.44, 1.99, 20.85], [-6.21, 4.18, 20.86], [-4.45, 6.0, 22.2], [-4.44, 1.74, 22.38], [-6.2, 1.61, 23.0], [-4.44, 3.51, 23.1], [-4.45, 5.1, 23.57], [-6.14, 5.22, 24.29], [-4.44, 0.85, 24.62], [-6.21, 1.28, 25.04], [-6.18, 2.79, 25.65], [-4.45, 4.64, 26.28], [-6.26, 4.73, 26.35], [-6.27, 0.24, 26.5], [-6.82, 4.27, 27.97], [-0.88, 1.88, 6.86], [-0.89, 5.88, 8.24], [-0.89, 1.48, 8.36], [-2.66, 1.51, 8.97], [-0.89, 3.38, 9.1], [-0.89, 4.91, 9.66], [-2.66, 5.21, 10.12], [-0.89, 0.82, 10.6], [-2.67, 1.13, 11.05], [-2.66, 2.66, 11.58], [-0.89, 4.53, 11.75], [-2.66, 4.57, 12.35], [-2.66, 0.15, 12.48], [-0.89, 1.95, 13.85], [-2.66, 4.15, 13.86], [-0.89, 5.95, 15.23], [-0.89, 1.55, 15.37], [-2.66, 1.56, 15.97], [-0.89, 3.43, 16.13], [-0.89, 4.97, 16.66], [-2.66, 5.29, 17.13], [-0.89, 0.85, 17.57], [-2.66, 1.16, 18.05], [-2.66, 2.71, 18.58], [-0.89, 4.58, 18.73], [-2.66, 4.58, 19.33], [-2.66, 0.19, 19.47], [-0.89, 1.99, 20.85], [-2.66, 4.18, 20.86], [-0.94, 5.99, 22.29], [-0.9, 1.63, 22.36], [-2.68, 1.6, 22.98], [-0.9, 3.46, 23.11], [-0.89, 4.99, 23.67], [-2.73, 5.23, 24.26], [-0.9, 0.92, 24.62], [-2.67, 1.28, 25.0], [-2.71, 2.8, 25.57], [-0.84, 4.67, 25.66], [-2.68, 4.75, 26.26], [-2.63, 0.24, 26.48], [-2.18, 4.18, 27.82], [-7.98, 1.88, 6.86], [-7.99, 5.88, 8.24], [-7.98, 1.48, 8.36], [-9.76, 1.51, 8.97], [-7.99, 3.38, 9.1], [-7.99, 4.91, 9.66], [-9.76, 5.21, 10.12], [-7.99, 0.82, 10.6], [-9.76, 1.13, 11.05], [-9.76, 2.66, 11.58], [-7.99, 4.53, 11.75], [-9.76, 4.57, 12.35], [-9.76, 0.15, 12.48], [-7.99, 1.95, 13.85], [-9.76, 4.15, 13.86], [-7.99, 5.95, 15.23], [-7.99, 1.55, 15.37], [-9.76, 1.56, 15.97], [-7.99, 3.43, 16.13], [-7.99, 4.97, 16.66], [-9.76, 5.29, 17.13], [-7.99, 0.85, 17.57], [-9.76, 1.16, 18.05], [-9.76, 2.71, 18.58], [-7.99, 4.58, 18.73], [-9.76, 4.58, 19.33], [-9.76, 0.19, 19.47], [-7.99, 1.99, 20.85], [-9.76, 4.18, 20.86], [-7.91, 6.0, 22.3], [-7.97, 1.64, 22.36], [-9.76, 1.58, 22.96], [-7.97, 3.46, 23.11], [-7.96, 5.0, 23.67], [-9.75, 5.29, 24.14], [-7.98, 0.92, 24.63], [-9.77, 1.29, 24.95], [-9.77, 2.77, 25.57], [-8.01, 4.67, 25.65], [-9.76, 4.78, 26.21], [-9.76, 0.24, 26.46], [-9.44, 4.24, 27.84], [-3.0, 2.68, 50.76], [-5.59, 4.2, 50.76], [-3.0, 5.73, 50.76], [-4.74, 5.72, 50.48], [-2.14, 4.2, 50.48], [-4.74, 2.68, 50.48], [-2.09, 1.08, 50.52], [-2.1, 4.21, 48.6], [-4.77, 5.77, 48.6], [-2.1, 1.08, 48.51], [-4.77, 2.63, 48.6], [-3.89, 1.08, 47.97], [-1.22, 5.76, 47.97], [-3.89, 4.2, 47.95], [-1.23, 2.65, 47.97], [-1.24, 5.77, 46.07], [-3.9, 1.08, 46.07], [-1.24, 2.64, 46.07], [-3.9, 4.2, 46.07], [-3.02, 2.64, 45.45], [-5.68, 4.2, 45.45], [-3.02, 5.77, 45.45], [-5.68, 1.08, 45.45], [-5.67, 4.2, 43.56], [-3.01, 2.64, 43.56], [-5.67, 1.08, 43.56], [-3.01, 5.77, 43.56], [-2.13, 4.2, 42.94], [-4.79, 5.77, 42.94], [-2.13, 1.08, 42.94], [-4.79, 2.64, 42.94], [-4.78, 5.77, 41.05], [-2.12, 4.2, 41.05], [-4.78, 2.64, 41.05], [-2.12, 1.08, 41.05], [-1.24, 5.77, 40.43], [-3.9, 1.08, 40.43], [-1.24, 2.64, 40.43], [-3.9, 4.2, 40.43], [-3.9, 1.08, 38.54], [-1.24, 5.77, 38.54], [-3.9, 4.2, 38.54], [-1.24, 2.64, 38.54], [-5.68, 4.2, 37.92], [-3.02, 2.64, 37.92], [-5.68, 1.08, 37.92], [-3.02, 5.77, 37.92], [-3.01, 2.64, 36.03], [-0.35, 1.08, 36.03], [-3.01, 5.77, 36.03], [-0.35, 4.2, 36.03], [-4.79, 5.77, 35.41], [-2.13, 4.2, 35.41], [-4.79, 2.64, 35.41], [-2.13, 1.08, 35.41], [-2.13, 4.2, 33.55], [-4.79, 5.78, 33.5], [-2.14, 1.08, 33.53], [-4.79, 2.63, 33.5], [-3.9, 1.08, 32.82], [-1.25, 5.78, 32.97], [-3.91, 4.21, 32.97], [-1.25, 2.63, 32.98], [-1.25, 5.81, 31.11], [-3.88, 1.08, 30.78], [-1.25, 2.6, 31.12], [-3.95, 4.2, 31.11], [-2.97, 2.75, 30.38], [-0.39, 1.08, 30.57], [-2.97, 5.66, 30.38], [-0.53, 4.2, 30.46], [-2.14, 4.2, 29.43], [-8.32, 5.8, 50.76], [-0.26, 1.08, 50.76], [-8.32, 2.6, 50.76], [-10.06, 2.6, 50.48], [-7.46, 1.08, 50.48], [-10.06, 5.8, 50.48], [-7.42, 4.2, 50.52], [-7.42, 1.08, 48.6], [-10.09, 2.65, 48.6], [-7.43, 4.2, 48.51], [-10.09, 5.76, 48.6], [-9.21, 4.2, 47.97], [-6.55, 2.64, 47.97], [-9.21, 1.08, 47.95], [-6.55, 5.77, 47.97], [-6.56, 2.64, 46.07], [-9.22, 4.2, 46.07], [-6.56, 5.77, 46.07], [-9.22, 1.08, 46.07], [-8.34, 5.77, 45.45], [-0.35, 1.08, 45.45], [-8.34, 2.64, 45.45], [-0.35, 4.2, 45.45], [-0.35, 1.08, 43.56], [-8.33, 5.77, 43.56], [-0.35, 4.2, 43.56], [-8.33, 2.64, 43.56], [-7.45, 1.08, 42.94], [-10.11, 2.64, 42.94], [-7.45, 4.2, 42.94], [-10.11, 5.77, 42.94], [-10.11, 2.64, 41.05], [-7.45, 1.08, 41.05], [-10.11, 5.77, 41.05], [-7.45, 4.2, 41.05], [-6.56, 2.64, 40.43], [-9.23, 4.2, 40.43], [-6.56, 5.77, 40.43], [-9.23, 1.08, 40.43], [-9.22, 4.2, 38.54], [-6.56, 2.64, 38.54], [-9.22, 1.08, 38.54], [-6.56, 5.77, 38.54], [-0.35, 1.08, 37.92], [-8.34, 5.77, 37.92], [-0.35, 4.2, 37.92], [-8.34, 2.64, 37.92], [-8.33, 5.77, 36.03], [-5.67, 4.2, 36.03], [-8.33, 2.64, 36.03], [-5.67, 1.08, 36.03], [-10.11, 2.64, 35.41], [-7.45, 1.08, 35.41], [-10.11, 5.77, 35.41], [-7.45, 4.2, 35.41], [-7.46, 1.08, 33.49], [-10.11, 2.62, 33.51], [-7.47, 4.21, 33.5], [-10.11, 5.79, 33.51], [-9.27, 4.2, 32.91], [-6.59, 2.64, 32.9], [-9.21, 1.08, 32.79], [-6.59, 5.77, 32.9], [-6.6, 2.65, 30.94], [-9.37, 4.21, 31.04], [-6.6, 5.76, 30.94], [-9.22, 1.08, 30.7], [-8.37, 5.63, 30.25], [-5.7, 4.21, 30.62], [-8.36, 2.79, 30.23], [-5.72, 1.08, 30.53], [-8.18, 4.22, 28.92]], "largest_force_eV_per_A": 0.043}, "notes_on_the_results": {"warnings": ["The slab of SiC carries a field, by which its levels are put 0.69 eV higher at the interface than in its middle. The values are less sure for that.", "Alone, the slab of SiC has states deep in its gap, as a face that isn't fully reconstructed does. Its bare levels, the dipole and the work may therefore be far from a real surface's, and so may the line-up where the crystals hardly bond.", "The joined cell has next to no gap in r²SCAN, so the offsets depend on how the states there are filled.", "The joined cell has rearranged, moving an atom of Si in SiC by 2.0 Å, and another search could end elsewhere.", "Alone, the slab of SiC has rearranged, moving an atom of Si by 2.0 Å. Its bare levels are that slab's, and the work is measured against it.", "The comparison with measurements ranked the pairs of endings by their works of separation less the learned potential's costs of cutting their faces, and wasn't repeated with this ranking."]}, "run_times": ["structure search with the learned potential PET-MAD and D3 (270 atoms): 760 s on 16 vCPUs (Intel Xeon).", "r²SCAN+rVV10 potentials and edges of a bulk crystal in our DFT code, 2 runs (2 to 14 atoms): 6 s each on 16 vCPUs (AMD EPYC, Intel Xeon).", "HSE06 band edges of a bulk crystal in our DFT code, 2 runs (2 to 14 atoms): 8 to 11 s each on 16 vCPUs (AMD EPYC, Intel Xeon).", "r²SCAN+rVV10 relaxation of a slab in our DFT code, 5 runs (126 to 270 atoms): 116 to 1,459 s each on 16 vCPUs (AMD EPYC, Intel Xeon).", "r²SCAN+rVV10 single point of a slab in our DFT code, 5 runs (126 to 270 atoms): 60 to 638 s each on 16 vCPUs (AMD EPYC).", "r²SCAN+rVV10 single points of two or three slabs that differ in their far faces, for the ranking, in our DFT code (72 to 80 atoms): 81 s on 16 vCPUs (Intel Xeon).", "HSE06 band edges of V₂O₅, at listed points and over the zone, in our DFT code (14 atoms): 12 s on 16 vCPUs (AMD EPYC).", "HSE06 band edges of SiC, at listed points and over the zone, in our DFT code (2 atoms): 7 s on 16 vCPUs (Intel Xeon)."]}